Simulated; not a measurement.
{"subject": "a clean grain boundary", "material": "NiSi (MnP type)", "boundary": "(113) twin boundary", "method": "Plane-wave PAW DFT in our DFT code, at 0 K, without vibrations or spin–orbit coupling. The cell is a periodic bicrystal of 128 atoms, with two equivalent boundaries about 13 Å apart. r²SCAN relaxed its atoms (to 0.01 eV/Å, from a shaken start in place of the program's test for saddles) and its third vector, with the other two held at r²SCAN's bulk lattice. The boundary's energy is the bicrystal's excess over the perfect crystal, on the same k-points in the plane. The work of separation is the energy to part one boundary into two faces in the same repeat, so it has no plastic work and no larger reconstruction. The faces are as the cut leaves them, and may keep part of the boundary. r²SCAN relaxed the faces on a coarser mesh, and their energy is on the bicrystal's. The values in PBEsol and RPBE are single points on r²SCAN's structures, scaled evenly to each method's own bulk volume. The bicrystal's mesh has 56 k-points, a Gaussian smearing of 0.15 eV is extrapolated to none, and the smooth cutoff's middle is 480 eV in r²SCAN, 450 eV in PBEsol and 450 eV in RPBE. The search for lower electronic states was on for these energies.", "search": "Potentials only proposed the structures. 3,911 trials, many with annealing, varied the grains' slide and the boundary's number of atoms, in one coincidence cell alone, at the crystal's own composition. Most ran on the learned potential NEP89, and the learned potential PET-MAD ranked the best. The first two searches, which were independent, ended on the same energy. r²SCAN relaxed 4 candidates, and this is the lowest that ended soundly, or the simplest within 0.003 J/m² plus 0.7% of it. The cut is the weakest that the potential found among 112 flat and wavy ones.", "lab_check": "Our energies of conducting compounds' boundaries have no lab check, as we found no usable measurement.", "our_tests": "These are of samples from all our crystals. Of 62 boundaries searched again, about three times as long and from other seeds, 4 fell by 3 to 5% in energy and no other by over 1%. In 30, grains 1.7 times as thick changed the energy by 1.3% on average (at most 6.5%), and the excess volume by 0.03 Å (10% of its mean). Relaxing 13 again, with no symmetry and the program's own tolerances and test for saddles, left 12 within 0.5%, while one grain of the other transformed. On six, VASP's r²SCAN was within 3% of our DFT code's in the work of separation, and in the energy within 4%, or 0.003 J/m² for a twin of 0.02.", "doubts": ["Its work of separation is an upper bound, as a larger repeat or a further search may find a weaker cut."], "geometry": {"relation": "The upper grain is the lower one turned by 180° about the boundary's normal.", "disorientation_deg": 67, "lower_grain's_directions": {"x": "[1-10]"}, "r²SCAN_lattice_constants_A": [5.111, 3.345, 5.569], "space_group": "Pnma", "in_series": ["twins by 180° about the boundary's normal"]}, "boundary_energy_J_m2": {"r²SCAN": 0.99, "PBEsol": 0.996, "RPBE": 0.875}, "work_of_separation_J_m2": {"r²SCAN": 2.81, "PBEsol": 3.05, "RPBE": 2.18}, "agreement": "The methods agree on the sign of the boundary's energy, and span 12% of r²SCAN's value. The methods agree on the sign of the work of separation, and span 31% of r²SCAN's value.", "r²SCAN_form": {"about": "A bond joins unlike atoms within 2.94 Å, so any between like atoms go uncounted. An atom is disturbed if its nearest shells, of twelve or more atoms, lie, as a root mean square, over a tenth of the shortest bond from their places in either grain. A hole's radius is the distance from its middle to the nearest nucleus. Counts are for one boundary.", "excess_volume_A3_per_A2": 0.18, "repeat_in_coincidence_cells": 1, "repeat's_area_A2": 61.5, "the_boundary's_plane_is": "a glide plane", "disturbed_atoms_per_nm2": 39.0, "net_bonds_missing_per_nm2": 6.5, "bonds_cut_in_separation_per_nm2": 22.7, "shortest_distances_A": {"bicrystal": {"Ni–Ni": 2.47, "Ni–Si": 2.24, "Si–Si": 2.52}, "bulk": {"Ni–Ni": 2.64, "Ni–Si": 2.26, "Si–Si": 2.65}}, "roomiest_hole's_radius_A": {"bicrystal": 2.14, "bulk": 1.93}}, "r²SCAN_sites": {"about": "The 12 most disturbed of the boundary's unlike sites, and then the bulk's.", "columns": ["element", "height_over_the_boundary_A", "in_each_repeat", "bonds", "shortest_bond_A", "mean_bond_A", "voronoi_volume_A3", "bader_charge_e"], "rows": [["Si", 0.4, 2, 7, 2.27, 2.4, 12.6, 0.51], ["Si", 0.44, 2, 5, 2.25, 2.36, 13.5, 0.41], ["Ni", 0.61, 2, 6, 2.25, 2.29, 11.2, -0.74], ["Ni", 0.4, 2, 5, 2.24, 2.41, 12.5, -0.29], ["Ni", 1.34, 2, 5, 2.25, 2.3, 11.4, -0.53], ["Si", 1.35, 2, 6, 2.27, 2.31, 12.4, 0.52], ["Si", 1.46, 2, 5, 2.25, 2.41, 13.3, 0.41], ["Si", 1.04, 2, 5, 2.28, 2.36, 12.6, 0.33], ["Ni", 1.46, 2, 6, 2.27, 2.33, 11.3, -0.58], ["Ni", 2.12, 2, 6, 2.27, 2.33, 11.3, -0.56], ["Ni", 1.86, 2, 6, 2.28, 2.39, 12.1, -0.34], ["Ni", 3.26, 2, 6, 2.29, 2.36, 12.0, -0.43], ["Ni", "bulk", null, 6, 2.26, 2.34, 11.5, -0.53], ["Si", "bulk", null, 6, 2.26, 2.34, 12.3, 0.53]]}, "r²SCAN_other_forms": [{"repeat_in_coincidence_cells": 1, "boundary_energy_J_m2": 1.073, "excess_volume_A3_per_A2": 0.14}, {"repeat_in_coincidence_cells": 1, "boundary_energy_J_m2": 1.094, "excess_volume_A3_per_A2": 0.14}], "r²SCAN_structure": {"about": "The relaxed bicrystal, in Cartesian Å. One boundary lies at z = 12.56, and the other at about 0.", "cell": [[6.108, 0.0, 0.0], [0.614, 10.075, 0.0], [0.0, 0.0, 25.116]], "atoms": ["Si 0.66 8.09 0.40", "Ni 0.66 5.46 0.40", "Si 3.90 3.29 0.44", "Ni 2.72 7.02 0.61", "Si 4.53 5.66 1.04", "Ni 5.52 1.90 1.34", "Si 1.67 1.05 1.35", "Si 4.11 0.16 1.46", "Ni 1.65 3.31 1.46", "Ni 4.79 7.97 1.86", "Ni 0.79 9.57 2.12", "Si 2.03 5.48 2.17", "Si 2.52 8.02 2.65", "Ni 3.79 4.03 2.67", "Ni 5.84 5.64 2.91", "Si 6.04 3.35 3.00", "Ni 2.51 0.11 3.26", "Si 2.36 2.43 3.50", "Si 6.21 7.89 3.64", "Ni 4.57 1.69 3.66", "Si 0.21 0.31 4.25", "Ni 1.84 6.45 4.25", "Si 4.09 5.65 4.40", "Ni 3.98 7.96 4.45", "Si 0.47 4.83 5.02", "Ni 0.61 2.51 5.04", "Si 3.82 0.09 5.16", "Ni 2.72 4.07 5.26", "Si 4.42 2.61 5.74", "Ni 6.15 8.74 5.80", "Si 2.30 7.98 6.03", "Ni 1.57 0.20 6.03", "Ni 4.84 4.84 6.53", "Si 4.73 7.13 6.53", "Ni 0.88 6.38 6.76", "Si 1.99 2.43 6.82", "Ni 3.70 0.97 7.29", "Si 2.60 4.95 7.40", "Ni 5.80 2.52 7.52", "Si 5.95 0.21 7.54", "Ni 3.05 7.15 8.11", "Si 2.94 9.46 8.16", "Ni 5.19 8.66 8.31", "Si 6.20 4.73 8.31", "Ni 1.84 3.35 8.90", "Si 0.82 7.23 8.91", "Si 4.06 2.60 9.06", "Ni 3.91 4.93 9.30", "Si 0.38 1.69 9.56", "Ni 1.19 9.48 9.65", "Ni 2.62 1.01 9.89", "Si 4.51 7.10 9.91", "Si 5.00 9.63 10.39", "Ni 6.24 5.54 10.43", "Ni 2.24 7.14 10.70", "Ni 4.77 1.73 11.10", "Si 2.31 4.88 11.10", "Si 4.74 3.99 11.20", "Ni 0.89 3.13 11.22", "Si 2.50 9.45 11.51", "Ni 4.31 8.10 11.94", "Si 2.51 1.75 12.11", "Ni 6.37 9.65 12.15", "Si 6.37 7.02 12.16", "Si 6.06 1.98 12.96", "Ni 6.06 4.62 12.96", "Si 2.82 6.78 13.00", "Ni 4.00 3.06 13.17", "Si 2.19 4.42 13.60", "Ni 1.20 8.17 13.90", "Si 5.05 9.03 13.91", "Si 2.61 9.92 14.02", "Ni 5.07 6.77 14.02", "Ni 1.93 2.10 14.42", "Ni 5.93 0.51 14.68", "Si 4.69 4.60 14.73", "Si 4.20 2.06 15.21", "Ni 2.93 6.04 15.23", "Ni 0.89 4.44 15.47", "Si 0.69 6.73 15.55", "Ni 4.21 9.97 15.82", "Si 4.37 7.64 16.06", "Si 0.52 2.19 16.20", "Ni 2.15 8.38 16.22", "Si 6.51 9.77 16.80", "Ni 4.88 3.62 16.81", "Si 2.63 4.43 16.96", "Ni 2.75 2.11 17.01", "Si 6.25 5.25 17.58", "Ni 6.11 7.56 17.60", "Si 2.90 9.99 17.72", "Ni 4.00 6.01 17.82", "Si 2.30 7.47 18.30", "Ni 0.57 1.34 18.36", "Si 4.43 2.09 18.59", "Ni 5.15 9.87 18.59", "Si 1.99 2.94 19.08", "Ni 1.88 5.24 19.08", "Ni 5.84 3.70 19.32", "Si 4.73 7.64 19.38", "Ni 3.03 9.10 19.85", "Si 4.13 5.12 19.96", "Ni 0.92 7.55 20.07", "Si 0.78 9.86 20.10", "Ni 3.67 2.93 20.67", "Si 3.78 0.61 20.72", "Ni 1.53 1.41 20.86", "Si 0.52 5.34 20.87", "Ni 4.88 6.73 21.46", "Si 5.90 2.85 21.47", "Si 2.66 7.47 21.61", "Ni 2.82 5.14 21.85", "Si 6.34 8.39 22.12", "Ni 5.53 0.60 22.20", "Ni 4.10 9.07 22.44", "Si 2.21 2.98 22.47", "Si 1.73 0.44 22.94", "Ni 0.48 4.53 22.99", "Ni 4.48 2.94 23.25", "Ni 1.96 8.35 23.66", "Si 4.42 5.19 23.66", "Si 1.98 6.08 23.76", "Ni 5.83 6.94 23.78", "Si 4.22 0.62 24.07", "Ni 2.41 1.98 24.50", "Si 4.21 8.33 24.67", "Ni 0.35 0.42 24.71", "Si 0.35 3.05 24.72"]}, "run_times": ["search for the boundary's low forms, on the learned potential NEP89 (in LAMMPS) and the learned potential PET-MAD, 4 runs: 1,403 to 2,029 s each on 16 vCPUs (AMD EPYC).", "r²SCAN relaxation of the bulk, in our DFT code (8 atoms): 140 s on 16 vCPUs (AMD EPYC).", "r²SCAN relaxation of one form of the boundary, with single points of it and of the perfect crystal, in our DFT code, 4 runs (128 atoms): 543 to 701 s each on 16 vCPUs (AMD EPYC).", "r²SCAN single points of the bicrystal and the perfect crystal, in our DFT code, 3 runs (128 atoms): 761 to 894 s each on 32 vCPUs (AMD EPYC, Intel Xeon).", "search for the weakest cut, on the learned potential PET-MAD (128 atoms): 171 s on 16 vCPUs (AMD EPYC).", "r²SCAN relaxation and single point of the cleaved cell, in our DFT code (128 atoms): 911 s on 32 vCPUs (AMD EPYC).", "PBEsol relaxation of the bulk, in our DFT code (8 atoms): 64 s on 16 vCPUs (AMD EPYC).", "PBEsol single points of the bicrystal and the perfect crystal, in our DFT code (128 atoms): 616 s on 16 vCPUs (AMD EPYC).", "PBEsol single point of the cleaved cell, in our DFT code (128 atoms): 629 s on 32 vCPUs (AMD EPYC).", "RPBE relaxation of the bulk, in our DFT code (8 atoms): 64 s on 16 vCPUs (AMD EPYC).", "RPBE single points of the bicrystal and the perfect crystal, in our DFT code (128 atoms): 494 s on 16 vCPUs (AMD EPYC).", "RPBE single point of the cleaved cell, in our DFT code (128 atoms): 672 s on 32 vCPUs (AMD EPYC)."]}